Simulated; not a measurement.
{"formula": "RbMnAtO6", "space_group": "P312", "property": "effective masses", "method": {"name": "r²SCAN without spin–orbit coupling or phonons, as the bare bands' conductivity masses, averaged over each edge's carriers at 300 K", "program": "The DFT code and BoltzTraP2 26.3.1"}, "notes": ["A carrier's mass is the harmonic mean over directions.", "The distance to the next band is the least at one k-point, among the states within 0.1 eV of the edge.", "The masses are averaged over magnetic domains.", "Spin–orbit coupling on its heavy atoms can change the masses markedly.", "The moments are held in their order, which a real crystal may have lost at 300 K. Another order, even of nearly the same energy, can halve or double a heavy mass.", "Values are capped at 50 mₑ. A heavier mass is only rough, and the interpolation's noise can make it far too light.", "The remaining notes are on the crystal's structure and ground state.", "Nearly all the compounds of At from which the hull is built are copies of like elements' compounds, so a missing competing phase is likelier than usual.", "Spin–orbit coupling, left out unless a result names it, is strong in At. In our r²SCAN tests it raised four astatides' formation energies by 0.2 eV per At atom, lowered KAtF₄'s by as much, and narrowed the astatides' gaps by up to 0.9 eV.", "r²SCAN can choose the wrong magnetic order, or give one to a crystal that really has none."], "caution": "Some of these results are doubtful; see the notes after them.", "values": {"electron_mass_mₑ": 1.6, "electron_masses_by_direction_mₑ": {"in the ab plane": 1.2, "along c": 5.5}, "electron_density_of_states_mass_mₑ": 1.8, "effective_density_of_conduction_states_at_300_K_per_cm3": 5.9e+19, "distance_to_the_next_conduction_band_of_its_spin_eV": 0.53, "hole_mass_mₑ": "over 50", "hole_masses_by_direction_mₑ": {"in the ab plane": "over 50", "along c": "over 50"}, "hole_density_of_states_mass_mₑ": 25, "effective_density_of_valence_states_at_300_K_per_cm3": 3.1e+21, "distance_to_the_next_valence_band_of_its_spin_eV": 0.13}, "structure": {"cell": {"a": 5.182, "c": 6.407}, "sites": [["Rb", "1a", 0, 0, 0], ["Mn", "1d", "1/3", "2/3", 0.5], ["At", "1f", "2/3", "1/3", 0.5], ["O", "6l", 0.3733, -0.0167, 0.6716]], "relaxed_in": "r²SCAN", "starting_structure": "a guess, made by putting other elements into another crystal's structure, with its cell estimated from like compounds, by learned potentials and a fit to DFT's volumes"}, "ground_state": {"method": "r²SCAN", "program": "dft", "energy_above_hull_meV_per_atom": 126, "magnetic_order": "antiferromagnetic"}, "notes_on_the_results": {"notes": ["Holes: 55 mₑ in the ab plane and 170 along c, with a harmonic mean of 71. Their density-of-states mass, with all bands and valleys, is 24.8 mₑ. At the edge's own wavevector, the next band of its spin lies 0.14 eV lower. Among the states within 0.1 eV of the edge, that vertical distance falls to about 0.13 eV.", "The gap of these bands, 1.28 eV, is well under HSE06's, 2.58, but HSE06 can overstate the gaps of such compounds, so either may be the nearer.", "The magnetic cell is twice as large as the crystal's primitive cell. That folds the bands, so the next band can be the same one, brought from another wavevector.", "The remaining notes are on the crystal's structure and ground state.", "A non-collinear magnetic order, of which none was calculated, is likely to be lower.", "Without a U, the gap in r²SCAN of a compound with moments on an open d shell can be several times too narrow."], "on_the_method": {"known_error": "We have no test on magnets or on bands as narrow as its holes', whose masses depend strongly on the functional, and whose real carriers often hop as small polarons."}}, "run_times": {"this_property": ["r²SCAN single point with band energies, 6 runs (18 atoms, 192 k-points, spin-polarised): from 38 s (bands at 1 k-point) to 3.8 min (bands at 172 k-points) on 16 vCPUs, summing to 10 min.", "BoltzTraP2, band interpolation and Boltzmann transport (18 atoms, 8 bands, 276 irreducible k-points): 7 s on 4 vCPUs (Intel Xeon).", "Together these used 2.8 vCPU-hours."]}}